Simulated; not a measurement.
{"formula": "K2TeSe", "space_group": "Pnma", "property": "orbital make-up of the electronic states", "method": {"name": "r²SCAN+rVV10, with Löwdin's projections of the states", "program": "our DFT code", "known_error": "In our tests on 61 crystals, our DFT code and VASP agreed within 0.05 eV on a centre and 1 point on a share nine times in ten, but another choice of orbitals often changes a share by 10 to 60% of itself, and typically moves a centre by 0.1 eV, or by 0.3 for an early metal's d and 0.7 for a metal's p."}, "notes": ["Our DFT code projects the states on free atoms' orbitals, made orthogonal by Löwdin's method, and our own script averages over energy, so counts and shares are approximate.", "A shell's centre is the mean energy of the middle 80% of its filled states, over all its element's atoms, and its marks are the means around their 10% and 90% points. Its count includes its share of the bonds, so a formally empty shell has one too.", "Energies are from the valence-band top, and states are counted down to −17 eV. A shell may have gaps between its marks, so its centre is a mean and needn't be a level. Weight in a distant band can pull a mark far out, and the centre too.", "The shares of the highest filled and the lowest empty state are means over any states that are degenerate with them. Those within 0.3 eV can differ, since a flatter band nearby can outweigh that state.", "The rest of the states lies in shells that aren't named, such as most elements' outer s, or in no orbital, as between the atoms. Most metals' empty p shells aren't projected on, so their neighbours' counts and shares take in part of that weight.", "These states are calculated without spin–orbit coupling, which would split Se 4p and Te 5p.", "The remaining notes are on the crystal's structure and ground state.", "The gap in r²SCAN+rVV10 is typically 20 to 30% too narrow, by our tests."], "values": {"filled_shells": {"K 3p": {"electrons_per_atom": 6.0, "centre_eV": -14.06, "lower_mark_eV": -14.2, "upper_mark_eV": -13.9}, "Te 5s": {"electrons_per_atom": 1.9, "centre_eV": -10.07, "lower_mark_eV": -11.7, "upper_mark_eV": -7.7}, "Te 5p": {"electrons_per_atom": 4.6, "centre_eV": -1.72, "lower_mark_eV": -3.8, "upper_mark_eV": -0.5}, "Se 4p": {"electrons_per_atom": 4.9, "centre_eV": -1.9, "lower_mark_eV": -4.0, "upper_mark_eV": -0.5}}, "shares_within_0.3_eV_of_the_valence_band_top_percent": {"Se 4p": 50, "Te 5p": 46, "Te 5s": 1, "the rest": 4}, "shares_within_0.3_eV_of_the_conduction_band_bottom_percent": {"Te 5p": 46, "Se 4p": 30, "Te 5s": 1, "the rest": 23}, "shares_of_the_highest_filled_state_percent": {"Se 4p": 51, "Te 5p": 45, "the rest": 4}, "shares_of_the_lowest_empty_state_percent": {"Te 5p": 39, "Se 4p": 25, "Te 5s": 3, "the rest": 32}}, "structure": {"cell": {"a": 9.253, "b": 9.339, "c": 6.254}, "sites": [["K", "8d", 0.1255, 0.0441, 0.2491], ["Te", "4c", 0.1251, 0.25, 0.7461], ["Se", "4c", 0.375, 0.25, 0.4714]], "relaxed_in": "r²SCAN+rVV10", "starting_structure": "a guess, made by putting other elements into another crystal's structure, and relaxing or resizing it with learned potentials"}, "ground_state": {"method": "r²SCAN+rVV10", "program": "our DFT code", "energy_above_hull_meV_per_atom": 0, "magnetic_order": "none"}, "notes_on_the_results": {"notes": ["The highest energy at which K 3p holds most of the states is −13.90 eV, and the next band begins 1.05 eV above that."]}, "run_times": {"this_property": ["Our DFT code, r²SCAN+rVV10 single point with density of states (16 atoms, 36 k-points, 324-point k-mesh for the density of states): 24 s on 16 vCPUs (AMD EPYC)."]}}